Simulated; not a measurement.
{"series": "Thermal ALD on CoAl(110) with Al(C2H5)3", "what_changes": "the metal's precursor", "about": "These values are gathered from the members' own records, and the series may have further members that aren't given here. A pair of members is compared in the methods that have both. The methods disagree on it if two put it in opposite orders, each by more than any stated margin, and it's otherwise too close to tell if one is within that margin. Signs are counted likewise. A percentage is null where the mean size is within the margin. Agreement between methods doesn't show that they're right.", "quantities": [{"quantity": "the lowest temperature at which the precursor by itself goes on depositing its metal, or a carbide, nitride, oxide or phosphide of it, in K", "methods_and_checks": ["Our own mean-field simulations of thermal ALD on one face of the film, every 25 °C from 50 to 650 °C, with rate constants from plane-wave DFT: rev-vdW-DF2's structures and vibrations, and each functional's single points. Doses are 10 Pa of the precursor for 2 s and 100 Pa of each co-reactant for 10 s. optB88-vdW is close kin to rev-vdW-DF2, and RPBE has no dispersion, which can give a molecule a false barrier to landing. The model has only the film's own surface and buries free carbon only where a quantity says so, so it can miss the decomposition that ends a real window. It assumes that by-products never return, so that an uphill cycle can run, that a dose of Si or B limits itself, and that just one layer of a compound film can react in a cycle, and mixes freely. It also assumes that H and a co-reactant's own species don't crowd the precursor's, though in DFT's layers they do. Many windows rest on that, so a note gives rev-vdW-DF2's value with shared crowding where it differs. Each cycle has its own list of steps, whose choice can change a carbon-bearing precursor's growth hundreds of times, and decide whether there is any. A full layer can jam, since a step's products need their whole size in it, which can give a false lack of growth. Growth can be very sensitive to those sizes: making one residue 7% smaller cut one cycle's a hundredfold, and giving fragments that differ only in H their own sizes, in place of one, moved some onsets by over 200 K, in several functionals alike. Growth counts as the film's where it's near its composition, the precursor doesn't go on depositing with its residues, and no one foreign solid stays favoured, with over one atom a nm² of its foreign elements on the face, through all the doses (in unlimited growth, the precursor's) of the last cycle, or of most of the last ones where they swing. One usually is after some dose, so a real film may be impure. Growth doesn't count as self-limited where a longer dose of the precursor, or of a co-reactant with Al or Zn, was found to raise the deposit steeply, to several layers. All four functionals put every checked deposition from a halide, a carbonyl or RuO4 too far uphill, by about half of its enthalpy's mean size, so a lack of growth, or etching, may be false even where they agree. This model missed our pass mark against published processes (70% of each outcome right, and temperatures within 50 K, better than guessing their median and 75% in order). So did an earlier version, whose cases guided its changes. It ran at its own doses, on flat faces, and is fitted to no case, but wasn't built blind to any. Growth counted, self-limited or not, at any temperature that the paper tried, unless one foreign solid stayed favoured. The figures are rev-vdW-DF2's. Its new cases are too few for a pass. Of 6 processes that grew the metal, it grew it in 3, but all of those are just old cases with one more dose. In 6 that grew an oxide or a nitride, it grew no metal, but nothing else either. For 7 precursors, its temperatures of decomposition were a mean 219 K from the published ones (42% of the absolute temperature; +162 K with its sign), or 120 K (23%; +40 K) if their carbon can become graphite, against 85 K for guessing their median. Many of the published ones are only upper bounds, and one is disputed. On the old cases, which are no test of the changes, it grew the metal in 19 of the 24 that did (RPBE in 4, and rev-vdW-DF2 in 2 if every adsorbate crowds every other), and wrongly in 3 of the 11 that didn't. It was off by 78 K (16%; +58 K) in 18 lowest reported temperatures of growth, against 47 K for guessing, and by 267 K (50%; +255 K) in 8 of decomposition, or 126 K (24%; +37 K) with graphite, against 86 K. Temperatures outside 50 to 650 °C count as those ends, and without graphite 9 of the 15 precursors didn't decompose below 650 °C. Most of the processes that grew the metal burn the ligands of Ru, Rh or Ir, and none confirms the model's growth from a chloride, or of a silicide or an aluminide. The model also missed our pass mark on published processes for Co, Cu, Ni, Pt, W and four nitrides, with no silicide or aluminide among them. They were listed beforehand, but the model was then changed after runs on closely related cycles, and a few weren't calculated. In rev-vdW-DF2 it grew the metal in 13 of 15 that did (7 if every adsorbate crowds every other, and 4 in RPBE), though two of those were only a Cu precursor's own decomposition. The count stayed at 13 until more of nitrogen's steps were added, which made it 14, but that came after these results had been seen, so the gain is no test. It grew the metal in just 2 of 12 more that had been set aside as poorer tests. It grew a conducting nitride in 2 of 10 that did, and only from 450 °C. Of 28 that gave an oxide, another nitride or nothing, it wrongly grew the conductor in 11 (4 with that crowding), and nothing in 14. With O₂ or O₃ as the only co-reactant, all 12 processes of Co, Cu, Ni and W really gave oxides, but it gave the metal in 7. It was off by a mean 122 K (23% of the absolute temperature; +89 K with its sign) in 11 lowest reported temperatures of growth, most of all on the nitrides, against 79 K for guessing their median. In 11 temperatures of decomposition, many only bounds and none on Cu or Ni, it was off by 264 K (51%; +264 K), or 135 K (26%; +84 K) with graphite, against 66 K. Those figures count as 650 °C the 2 that didn't grow below that, and the 7 that didn't decompose (1 with graphite)."], "members": [{"member": "Co(CH2CHCH2)(CO)3", "note": "No temperature can be given in RPBE. With shared crowding, 448 K. Any metal from the precursor by itself grows at this compound face's rates, though it would soon cover the face, so such growth may be false. The precursor's carbon has no sink in the model's main runs, so any that stays shuts the face, and limits the growth by assumption. A lack of deposition by the precursor alone, or a window's upper end, is therefore no sign that it's stable. In the other limit, if its carbon can also become graphite with no barrier, which may be too easy, the precursor alone first goes on depositing at 150 °C in rev-vdW-DF2. Only bare C atoms and chains become graphite, so any other fragments can jam the face, and delay that by over 100 K.", "rev-vdW-DF2": 423.0, "r²SCAN+rVV10": 498.0, "optB88-vdW": 398.0}, {"member": "Co(CO)3(NO)", "note": "No temperature can be given in rev-vdW-DF2, r²SCAN+rVV10 and optB88-vdW. Any metal from the precursor by itself grows at this compound face's rates, though it would soon cover the face, so such growth may be false. The precursor's carbon has no sink in the model's main runs, so any that stays shuts the face, and limits the growth by assumption. A lack of deposition by the precursor alone, or a window's upper end, is therefore no sign that it's stable. In the other limit, if its carbon can also become graphite with no barrier, which may be too easy, the precursor alone still stops up to 650 °C in rev-vdW-DF2. Other residues, or fragments that don't reach bare C, can still shut the face, so that is no sign of stability either. Near or below the simulated amounts of N* and O*, DFT's layers rebuild the face or react, so their saturation is unsure, and a real face may go on reacting.", "RPBE": 848.0}, {"member": "Co(EtCp)2", "note": "No temperature can be given in rev-vdW-DF2, r²SCAN+rVV10, optB88-vdW and RPBE. The precursor's carbon has no sink in the model's main runs, so any that stays shuts the face, and limits the growth by assumption. A lack of deposition by the precursor alone, or a window's upper end, is therefore no sign that it's stable. In the other limit, if its carbon can also become graphite with no barrier, which may be too easy, the precursor alone first goes on depositing at 550 °C in rev-vdW-DF2. Only bare C atoms and chains become graphite, so any other fragments can jam the face, and delay that by over 100 K."}, {"member": "Co(Me-amd)2", "note": "No temperature can be given in rev-vdW-DF2, r²SCAN+rVV10, optB88-vdW and RPBE. The precursor's carbon has no sink in the model's main runs, so any that stays shuts the face, and limits the growth by assumption. A lack of deposition by the precursor alone, or a window's upper end, is therefore no sign that it's stable. In the other limit, if its carbon can also become graphite with no barrier, which may be too easy, the precursor alone first goes on depositing at 150 °C in rev-vdW-DF2. Only bare C atoms and chains become graphite, so any other fragments can jam the face, and delay that by over 100 K. Each functional takes free Co(Me-amd)2 at its own lowest spin, with 1 unpaired electron in rev-vdW-DF2, but 3 in r²SCAN+rVV10. On the face they all began from rev-vdW-DF2's spin, so one that favours another may bind it too weakly, by up to several tenths of an eV."}, {"member": "Co(acac)2", "note": "No temperature can be given in rev-vdW-DF2, r²SCAN+rVV10, optB88-vdW and RPBE. The precursor's carbon has no sink in the model's main runs, so any that stays shuts the face, and limits the growth by assumption. A lack of deposition by the precursor alone, or a window's upper end, is therefore no sign that it's stable. In the other limit, if its carbon can also become graphite with no barrier, which may be too easy, the precursor alone first goes on depositing at 600 °C in rev-vdW-DF2. Only bare C atoms and chains become graphite, so any other fragments can jam the face, and delay that by over 100 K. Each functional takes free Co(acac)2 at its own lowest spin, with 1 unpaired electron in rev-vdW-DF2, but 3 in r²SCAN+rVV10. On the face they all began from rev-vdW-DF2's spin, so one that favours another may bind it too weakly, by up to several tenths of an eV."}, {"member": "Co(acac)3", "note": "No temperature can be given in rev-vdW-DF2, r²SCAN+rVV10, optB88-vdW and RPBE. The precursor's carbon has no sink in the model's main runs, so any that stays shuts the face, and limits the growth by assumption. A lack of deposition by the precursor alone, or a window's upper end, is therefore no sign that it's stable. In the other limit, if its carbon can also become graphite with no barrier, which may be too easy, the precursor alone first goes on depositing at 550 °C in rev-vdW-DF2. Only bare C atoms and chains become graphite, so any other fragments can jam the face, and delay that by over 100 K."}, {"member": "Co(iPr-amd)2", "note": "No temperature can be given in rev-vdW-DF2, r²SCAN+rVV10, optB88-vdW and RPBE. As the precursor lands, a ligand already lets go of much of its hold on the metal, so its binding includes that, and its first barriers aren't those of the whole molecule. Whether a search finds such a form is partly chance, and can make similar precursors' binding differ by over 2 eV. The precursor's carbon has no sink in the model's main runs, so any that stays shuts the face, and limits the growth by assumption. A lack of deposition by the precursor alone, or a window's upper end, is therefore no sign that it's stable. In the other limit, if its carbon can also become graphite with no barrier, which may be too easy, the precursor alone first goes on depositing at 475 °C in rev-vdW-DF2. Only bare C atoms and chains become graphite, so any other fragments can jam the face, and delay that by over 100 K. Each functional takes free Co(iPr-amd)2 at its own lowest spin, with 1 unpaired electron in rev-vdW-DF2, but 3 in r²SCAN+rVV10 and 3 in RPBE. On the face they all began from rev-vdW-DF2's spin, so one that favours another may bind it too weakly, by up to several tenths of an eV."}, {"member": "Co(iPr-dad)2", "note": "No temperature can be given in rev-vdW-DF2, r²SCAN+rVV10, optB88-vdW and RPBE. The precursor's carbon has no sink in the model's main runs, so any that stays shuts the face, and limits the growth by assumption. A lack of deposition by the precursor alone, or a window's upper end, is therefore no sign that it's stable. In the other limit, if its carbon can also become graphite with no barrier, which may be too easy, the precursor alone first goes on depositing at 475 °C in rev-vdW-DF2. Only bare C atoms and chains become graphite, so any other fragments can jam the face, and delay that by over 100 K."}, {"member": "Co(tmeda)Cl2", "note": "No temperature can be given in rev-vdW-DF2, r²SCAN+rVV10, optB88-vdW and RPBE. The precursor's carbon has no sink in the model's main runs, so any that stays shuts the face, and limits the growth by assumption. A lack of deposition by the precursor alone, or a window's upper end, is therefore no sign that it's stable. In the other limit, if its carbon can also become graphite with no barrier, which may be too easy, the precursor alone first goes on depositing at 500 °C in rev-vdW-DF2. Only bare C atoms and chains become graphite, so any other fragments can jam the face, and delay that by over 100 K."}, {"member": "Co2(CO)8", "note": "Perhaps lower in optB88-vdW and RPBE. Any metal from the precursor by itself grows at this compound face's rates, though it would soon cover the face, so such growth may be false. The precursor's carbon has no sink in the model's main runs, so any that stays shuts the face, and limits the growth by assumption. A lack of deposition by the precursor alone, or a window's upper end, is therefore no sign that it's stable. In the other limit, if its carbon can also become graphite with no barrier, which may be too easy, the precursor alone first goes on depositing at 75 °C in rev-vdW-DF2. Only bare C atoms and chains become graphite, so any other fragments can jam the face, and delay that by over 100 K.", "rev-vdW-DF2": 348.0, "r²SCAN+rVV10": 373.0, "optB88-vdW": 323.0, "RPBE": 323.0}, {"member": "CoCl2", "note": "None up to 923 K in r²SCAN+rVV10 and RPBE. For this halide the functionals may err downhill. rev-vdW-DF2's enthalpy of 1/2 [CoCl2]2(g) → Co(s) + Cl2(g) at 25 °C is 0.99 eV, 40% under ωB97M-V's 1.66 (which uses the metal's measured sublimation), and optB88-vdW's is near it. So their growth, above all by the precursor alone, may be false or begin too cold. Any metal from the precursor by itself grows at this compound face's rates, though it would soon cover the face, so such growth may be false. In rev-vdW-DF2 CoCl2's dose is over 10,000 times its vapour pressure at 50 to 225 °C, so it would probably just condense there. The model doesn't let it, so any growth there may be false.", "rev-vdW-DF2": 573.0, "optB88-vdW": 598.0}, {"member": "CoCp(CO)2", "note": "No temperature can be given in rev-vdW-DF2, r²SCAN+rVV10, optB88-vdW and RPBE. The precursor's carbon has no sink in the model's main runs, so any that stays shuts the face, and limits the growth by assumption. A lack of deposition by the precursor alone, or a window's upper end, is therefore no sign that it's stable. In the other limit, if its carbon can also become graphite with no barrier, which may be too easy, the precursor alone first goes on depositing at 350 °C in rev-vdW-DF2. Only bare C atoms and chains become graphite, so any other fragments can jam the face, and delay that by over 100 K."}, {"member": "CoCp2", "note": "No temperature can be given in rev-vdW-DF2, r²SCAN+rVV10, optB88-vdW and RPBE. The precursor's carbon has no sink in the model's main runs, so any that stays shuts the face, and limits the growth by assumption. A lack of deposition by the precursor alone, or a window's upper end, is therefore no sign that it's stable. In the other limit, if its carbon can also become graphite with no barrier, which may be too easy, the precursor alone first goes on depositing at 325 °C in rev-vdW-DF2. Only bare C atoms and chains become graphite, so any other fragments can jam the face, and delay that by over 100 K."}, {"member": "CoH(PF3)4", "note": "None up to 923 K in RPBE. Any metal from the precursor by itself grows at this compound face's rates, though it would soon cover the face, so such growth may be false. AlF leaves as fast as its vapour pressure in the model allows at 275 °C in rev-vdW-DF2. That rate is an upper bound, and the pressure can be several powers of ten off, so any etching, onset or end of growth there is unsure.", "rev-vdW-DF2": 773.0, "r²SCAN+rVV10": 898.0, "optB88-vdW": 723.0}], "agreement": {"margin": 25.0, "all methods but RPBE": {"on_each_member's_sign": {"agree": 4, "disagree": 0}, "on_each_pair's_order": {"agree": 6, "disagree": 0}}, "all methods": {"on_each_member's_sign": {"agree": 4, "disagree": 0}, "on_each_pair's_order": {"agree": 6, "disagree": 0}}, "optB88-vdW against rev-vdW-DF2": {"on_each_member's_sign": {"agree": 4, "disagree": 0}, "on_each_pair's_order": {"agree": 6, "disagree": 0}, "mean_difference": -18.8, "mean_absolute_difference_as_percent_of_the_mean_size": 5.9, "mean_absolute_difference_in_changes_between_members_as_percent_of_their_mean_size": 15.8}, "r²SCAN+rVV10 against rev-vdW-DF2": {"on_each_member's_sign": {"agree": 3, "disagree": 0}, "on_each_pair's_order": {"agree": 3, "disagree": 0}, "mean_difference": 75.0, "mean_absolute_difference_as_percent_of_the_mean_size": 14.6, "mean_absolute_difference_in_changes_between_members_as_percent_of_their_mean_size": 23.5}}}, {"quantity": "the lowest temperature at which one dose of the precursor by itself leaves a C atom a nm² in broken ligands, in K", "methods_and_checks": ["Our own mean-field simulations of thermal ALD on one face of the film, every 25 °C from 50 to 650 °C, with rate constants from plane-wave DFT: rev-vdW-DF2's structures and vibrations, and each functional's single points. Doses are 10 Pa of the precursor for 2 s and 100 Pa of each co-reactant for 10 s. optB88-vdW is close kin to rev-vdW-DF2, and RPBE has no dispersion, which can give a molecule a false barrier to landing. The model has only the film's own surface and buries free carbon only where a quantity says so, so it can miss the decomposition that ends a real window. It assumes that by-products never return, so that an uphill cycle can run, that a dose of Si or B limits itself, and that just one layer of a compound film can react in a cycle, and mixes freely. It also assumes that H and a co-reactant's own species don't crowd the precursor's, though in DFT's layers they do. Many windows rest on that, so a note gives rev-vdW-DF2's value with shared crowding where it differs. Each cycle has its own list of steps, whose choice can change a carbon-bearing precursor's growth hundreds of times, and decide whether there is any. A full layer can jam, since a step's products need their whole size in it, which can give a false lack of growth. Growth can be very sensitive to those sizes: making one residue 7% smaller cut one cycle's a hundredfold, and giving fragments that differ only in H their own sizes, in place of one, moved some onsets by over 200 K, in several functionals alike. Growth counts as the film's where it's near its composition, the precursor doesn't go on depositing with its residues, and no one foreign solid stays favoured, with over one atom a nm² of its foreign elements on the face, through all the doses (in unlimited growth, the precursor's) of the last cycle, or of most of the last ones where they swing. One usually is after some dose, so a real film may be impure. Growth doesn't count as self-limited where a longer dose of the precursor, or of a co-reactant with Al or Zn, was found to raise the deposit steeply, to several layers. All four functionals put every checked deposition from a halide, a carbonyl or RuO4 too far uphill, by about half of its enthalpy's mean size, so a lack of growth, or etching, may be false even where they agree. This model missed our pass mark against published processes (70% of each outcome right, and temperatures within 50 K, better than guessing their median and 75% in order). So did an earlier version, whose cases guided its changes. It ran at its own doses, on flat faces, and is fitted to no case, but wasn't built blind to any. Growth counted, self-limited or not, at any temperature that the paper tried, unless one foreign solid stayed favoured. The figures are rev-vdW-DF2's. Its new cases are too few for a pass. Of 6 processes that grew the metal, it grew it in 3, but all of those are just old cases with one more dose. In 6 that grew an oxide or a nitride, it grew no metal, but nothing else either. For 7 precursors, its temperatures of decomposition were a mean 219 K from the published ones (42% of the absolute temperature; +162 K with its sign), or 120 K (23%; +40 K) if their carbon can become graphite, against 85 K for guessing their median. Many of the published ones are only upper bounds, and one is disputed. On the old cases, which are no test of the changes, it grew the metal in 19 of the 24 that did (RPBE in 4, and rev-vdW-DF2 in 2 if every adsorbate crowds every other), and wrongly in 3 of the 11 that didn't. It was off by 78 K (16%; +58 K) in 18 lowest reported temperatures of growth, against 47 K for guessing, and by 267 K (50%; +255 K) in 8 of decomposition, or 126 K (24%; +37 K) with graphite, against 86 K. Temperatures outside 50 to 650 °C count as those ends, and without graphite 9 of the 15 precursors didn't decompose below 650 °C. Most of the processes that grew the metal burn the ligands of Ru, Rh or Ir, and none confirms the model's growth from a chloride, or of a silicide or an aluminide. The model also missed our pass mark on published processes for Co, Cu, Ni, Pt, W and four nitrides, with no silicide or aluminide among them. They were listed beforehand, but the model was then changed after runs on closely related cycles, and a few weren't calculated. In rev-vdW-DF2 it grew the metal in 13 of 15 that did (7 if every adsorbate crowds every other, and 4 in RPBE), though two of those were only a Cu precursor's own decomposition. The count stayed at 13 until more of nitrogen's steps were added, which made it 14, but that came after these results had been seen, so the gain is no test. It grew the metal in just 2 of 12 more that had been set aside as poorer tests. It grew a conducting nitride in 2 of 10 that did, and only from 450 °C. Of 28 that gave an oxide, another nitride or nothing, it wrongly grew the conductor in 11 (4 with that crowding), and nothing in 14. With O₂ or O₃ as the only co-reactant, all 12 processes of Co, Cu, Ni and W really gave oxides, but it gave the metal in 7. It was off by a mean 122 K (23% of the absolute temperature; +89 K with its sign) in 11 lowest reported temperatures of growth, most of all on the nitrides, against 79 K for guessing their median. In 11 temperatures of decomposition, many only bounds and none on Cu or Ni, it was off by 264 K (51%; +264 K), or 135 K (26%; +84 K) with graphite, against 66 K. Those figures count as 650 °C the 2 that didn't grow below that, and the 7 that didn't decompose (1 with graphite)."], "members": [{"member": "Co(CH2CHCH2)(CO)3", "note": "None up to 923 K in RPBE. Perhaps lower in rev-vdW-DF2, r²SCAN+rVV10 and optB88-vdW. Any metal from the precursor by itself grows at this compound face's rates, though it would soon cover the face, so such growth may be false. The precursor's carbon has no sink in the model's main runs, so any that stays shuts the face, and limits the growth by assumption. A lack of deposition by the precursor alone, or a window's upper end, is therefore no sign that it's stable. In the other limit, if its carbon can also become graphite with no barrier, which may be too easy, the precursor alone first goes on depositing at 150 °C in rev-vdW-DF2. Only bare C atoms and chains become graphite, so any other fragments can jam the face, and delay that by over 100 K.", "rev-vdW-DF2": 323.0, "r²SCAN+rVV10": 323.0, "optB88-vdW": 323.0}, {"member": "Co(CO)3(NO)", "note": "None up to 923 K in rev-vdW-DF2, r²SCAN+rVV10, optB88-vdW and RPBE. Any metal from the precursor by itself grows at this compound face's rates, though it would soon cover the face, so such growth may be false. The precursor's carbon has no sink in the model's main runs, so any that stays shuts the face, and limits the growth by assumption. A lack of deposition by the precursor alone, or a window's upper end, is therefore no sign that it's stable. In the other limit, if its carbon can also become graphite with no barrier, which may be too easy, the precursor alone still stops up to 650 °C in rev-vdW-DF2. Other residues, or fragments that don't reach bare C, can still shut the face, so that is no sign of stability either. Near or below the simulated amounts of N* and O*, DFT's layers rebuild the face or react, so their saturation is unsure, and a real face may go on reacting."}, {"member": "Co(EtCp)2", "note": "None up to 923 K in RPBE. Perhaps lower in rev-vdW-DF2, r²SCAN+rVV10 and optB88-vdW. The precursor's carbon has no sink in the model's main runs, so any that stays shuts the face, and limits the growth by assumption. A lack of deposition by the precursor alone, or a window's upper end, is therefore no sign that it's stable. In the other limit, if its carbon can also become graphite with no barrier, which may be too easy, the precursor alone first goes on depositing at 550 °C in rev-vdW-DF2. Only bare C atoms and chains become graphite, so any other fragments can jam the face, and delay that by over 100 K.", "rev-vdW-DF2": 323.0, "r²SCAN+rVV10": 323.0, "optB88-vdW": 323.0}, {"member": "Co(Me-amd)2", "note": "Perhaps lower in rev-vdW-DF2, r²SCAN+rVV10, optB88-vdW and RPBE. The precursor's carbon has no sink in the model's main runs, so any that stays shuts the face, and limits the growth by assumption. A lack of deposition by the precursor alone, or a window's upper end, is therefore no sign that it's stable. In the other limit, if its carbon can also become graphite with no barrier, which may be too easy, the precursor alone first goes on depositing at 150 °C in rev-vdW-DF2. Only bare C atoms and chains become graphite, so any other fragments can jam the face, and delay that by over 100 K. Each functional takes free Co(Me-amd)2 at its own lowest spin, with 1 unpaired electron in rev-vdW-DF2, but 3 in r²SCAN+rVV10. On the face they all began from rev-vdW-DF2's spin, so one that favours another may bind it too weakly, by up to several tenths of an eV.", "rev-vdW-DF2": 323.0, "r²SCAN+rVV10": 323.0, "optB88-vdW": 323.0, "RPBE": 323.0}, {"member": "Co(acac)2", "note": "None up to 923 K in RPBE. Perhaps lower in rev-vdW-DF2, r²SCAN+rVV10 and optB88-vdW. The precursor's carbon has no sink in the model's main runs, so any that stays shuts the face, and limits the growth by assumption. A lack of deposition by the precursor alone, or a window's upper end, is therefore no sign that it's stable. In the other limit, if its carbon can also become graphite with no barrier, which may be too easy, the precursor alone first goes on depositing at 600 °C in rev-vdW-DF2. Only bare C atoms and chains become graphite, so any other fragments can jam the face, and delay that by over 100 K. Each functional takes free Co(acac)2 at its own lowest spin, with 1 unpaired electron in rev-vdW-DF2, but 3 in r²SCAN+rVV10. On the face they all began from rev-vdW-DF2's spin, so one that favours another may bind it too weakly, by up to several tenths of an eV.", "rev-vdW-DF2": 323.0, "r²SCAN+rVV10": 323.0, "optB88-vdW": 323.0}, {"member": "Co(acac)3", "note": "None up to 923 K in RPBE. Perhaps lower in rev-vdW-DF2, r²SCAN+rVV10 and optB88-vdW. The precursor's carbon has no sink in the model's main runs, so any that stays shuts the face, and limits the growth by assumption. A lack of deposition by the precursor alone, or a window's upper end, is therefore no sign that it's stable. In the other limit, if its carbon can also become graphite with no barrier, which may be too easy, the precursor alone first goes on depositing at 550 °C in rev-vdW-DF2. Only bare C atoms and chains become graphite, so any other fragments can jam the face, and delay that by over 100 K.", "rev-vdW-DF2": 323.0, "r²SCAN+rVV10": 323.0, "optB88-vdW": 323.0}, {"member": "Co(iPr-amd)2", "note": "None up to 923 K in RPBE. Perhaps lower in rev-vdW-DF2, r²SCAN+rVV10 and optB88-vdW. As the precursor lands, a ligand already lets go of much of its hold on the metal, so its binding includes that, and its first barriers aren't those of the whole molecule. Whether a search finds such a form is partly chance, and can make similar precursors' binding differ by over 2 eV. The precursor's carbon has no sink in the model's main runs, so any that stays shuts the face, and limits the growth by assumption. A lack of deposition by the precursor alone, or a window's upper end, is therefore no sign that it's stable. In the other limit, if its carbon can also become graphite with no barrier, which may be too easy, the precursor alone first goes on depositing at 475 °C in rev-vdW-DF2. Only bare C atoms and chains become graphite, so any other fragments can jam the face, and delay that by over 100 K. Each functional takes free Co(iPr-amd)2 at its own lowest spin, with 1 unpaired electron in rev-vdW-DF2, but 3 in r²SCAN+rVV10 and 3 in RPBE. On the face they all began from rev-vdW-DF2's spin, so one that favours another may bind it too weakly, by up to several tenths of an eV.", "rev-vdW-DF2": 323.0, "r²SCAN+rVV10": 323.0, "optB88-vdW": 323.0}, {"member": "Co(iPr-dad)2", "note": "None up to 923 K in RPBE. Perhaps lower in rev-vdW-DF2, r²SCAN+rVV10 and optB88-vdW. The precursor's carbon has no sink in the model's main runs, so any that stays shuts the face, and limits the growth by assumption. A lack of deposition by the precursor alone, or a window's upper end, is therefore no sign that it's stable. In the other limit, if its carbon can also become graphite with no barrier, which may be too easy, the precursor alone first goes on depositing at 475 °C in rev-vdW-DF2. Only bare C atoms and chains become graphite, so any other fragments can jam the face, and delay that by over 100 K.", "rev-vdW-DF2": 323.0, "r²SCAN+rVV10": 323.0, "optB88-vdW": 323.0}, {"member": "Co(tmeda)Cl2", "note": "None up to 923 K in RPBE. Perhaps lower in rev-vdW-DF2, r²SCAN+rVV10 and optB88-vdW. The precursor's carbon has no sink in the model's main runs, so any that stays shuts the face, and limits the growth by assumption. A lack of deposition by the precursor alone, or a window's upper end, is therefore no sign that it's stable. In the other limit, if its carbon can also become graphite with no barrier, which may be too easy, the precursor alone first goes on depositing at 500 °C in rev-vdW-DF2. Only bare C atoms and chains become graphite, so any other fragments can jam the face, and delay that by over 100 K.", "rev-vdW-DF2": 323.0, "r²SCAN+rVV10": 323.0, "optB88-vdW": 323.0}, {"member": "Co2(CO)8", "note": "None up to 923 K in RPBE. Any metal from the precursor by itself grows at this compound face's rates, though it would soon cover the face, so such growth may be false. The precursor's carbon has no sink in the model's main runs, so any that stays shuts the face, and limits the growth by assumption. A lack of deposition by the precursor alone, or a window's upper end, is therefore no sign that it's stable. In the other limit, if its carbon can also become graphite with no barrier, which may be too easy, the precursor alone first goes on depositing at 75 °C in rev-vdW-DF2. Only bare C atoms and chains become graphite, so any other fragments can jam the face, and delay that by over 100 K.", "rev-vdW-DF2": 848.0, "r²SCAN+rVV10": 898.0, "optB88-vdW": 823.0}, {"member": "CoCp(CO)2", "note": "Perhaps lower in rev-vdW-DF2, r²SCAN+rVV10 and optB88-vdW. The precursor's carbon has no sink in the model's main runs, so any that stays shuts the face, and limits the growth by assumption. A lack of deposition by the precursor alone, or a window's upper end, is therefore no sign that it's stable. In the other limit, if its carbon can also become graphite with no barrier, which may be too easy, the precursor alone first goes on depositing at 350 °C in rev-vdW-DF2. Only bare C atoms and chains become graphite, so any other fragments can jam the face, and delay that by over 100 K.", "rev-vdW-DF2": 323.0, "r²SCAN+rVV10": 323.0, "optB88-vdW": 323.0, "RPBE": 448.0}, {"member": "CoCp2", "note": "None up to 923 K in RPBE. Perhaps lower in rev-vdW-DF2, r²SCAN+rVV10 and optB88-vdW. The precursor's carbon has no sink in the model's main runs, so any that stays shuts the face, and limits the growth by assumption. A lack of deposition by the precursor alone, or a window's upper end, is therefore no sign that it's stable. In the other limit, if its carbon can also become graphite with no barrier, which may be too easy, the precursor alone first goes on depositing at 325 °C in rev-vdW-DF2. Only bare C atoms and chains become graphite, so any other fragments can jam the face, and delay that by over 100 K.", "rev-vdW-DF2": 323.0, "r²SCAN+rVV10": 323.0, "optB88-vdW": 323.0}], "agreement": {"margin": 25.0, "all methods but RPBE": {"on_each_member's_sign": {"agree": 11, "disagree": 0}, "on_each_pair's_order": {"agree": 10, "disagree": 0, "too_close_to_tell": 45}}, "all methods": {"on_each_member's_sign": {"agree": 11, "disagree": 0}, "on_each_pair's_order": {"agree": 10, "disagree": 0, "too_close_to_tell": 45}}, "r²SCAN+rVV10 against rev-vdW-DF2": {"on_each_member's_sign": {"agree": 11, "disagree": 0}, "on_each_pair's_order": {"agree": 10, "disagree": 0, "too_close_to_tell": 45}, "mean_difference": 4.55, "mean_absolute_difference_as_percent_of_the_mean_size": 1.2, "mean_absolute_difference_in_changes_between_members_as_percent_of_their_mean_size": 9.5}, "optB88-vdW against rev-vdW-DF2": {"on_each_member's_sign": {"agree": 11, "disagree": 0}, "on_each_pair's_order": {"agree": 10, "disagree": 0, "too_close_to_tell": 45}, "mean_difference": -2.27, "mean_absolute_difference_as_percent_of_the_mean_size": 0.6, "mean_absolute_difference_in_changes_between_members_as_percent_of_their_mean_size": 4.8}, "RPBE against rev-vdW-DF2": {"on_each_member's_sign": {"agree": 2, "disagree": 0}, "on_each_pair's_order": {"agree": 0, "disagree": 0, "too_close_to_tell": 1}, "mean_difference": 62.5, "mean_absolute_difference_as_percent_of_the_mean_size": 19.3, "mean_absolute_difference_in_changes_between_members_as_percent_of_their_mean_size": null}}}, {"quantity": "the lowest temperature at which the precursor by itself goes on depositing if its carbon can also become graphite with no barrier, in K", "methods_and_checks": ["Our own mean-field simulations of thermal ALD on one face of the film, every 25 °C from 50 to 650 °C, with rate constants from plane-wave DFT: rev-vdW-DF2's structures and vibrations, and each functional's single points. Doses are 10 Pa of the precursor for 2 s and 100 Pa of each co-reactant for 10 s. optB88-vdW is close kin to rev-vdW-DF2, and RPBE has no dispersion, which can give a molecule a false barrier to landing. The model has only the film's own surface and buries free carbon only where a quantity says so, so it can miss the decomposition that ends a real window. It assumes that by-products never return, so that an uphill cycle can run, that a dose of Si or B limits itself, and that just one layer of a compound film can react in a cycle, and mixes freely. It also assumes that H and a co-reactant's own species don't crowd the precursor's, though in DFT's layers they do. Many windows rest on that, so a note gives rev-vdW-DF2's value with shared crowding where it differs. Each cycle has its own list of steps, whose choice can change a carbon-bearing precursor's growth hundreds of times, and decide whether there is any. A full layer can jam, since a step's products need their whole size in it, which can give a false lack of growth. Growth can be very sensitive to those sizes: making one residue 7% smaller cut one cycle's a hundredfold, and giving fragments that differ only in H their own sizes, in place of one, moved some onsets by over 200 K, in several functionals alike. Growth counts as the film's where it's near its composition, the precursor doesn't go on depositing with its residues, and no one foreign solid stays favoured, with over one atom a nm² of its foreign elements on the face, through all the doses (in unlimited growth, the precursor's) of the last cycle, or of most of the last ones where they swing. One usually is after some dose, so a real film may be impure. Growth doesn't count as self-limited where a longer dose of the precursor, or of a co-reactant with Al or Zn, was found to raise the deposit steeply, to several layers. All four functionals put every checked deposition from a halide, a carbonyl or RuO4 too far uphill, by about half of its enthalpy's mean size, so a lack of growth, or etching, may be false even where they agree. This model missed our pass mark against published processes (70% of each outcome right, and temperatures within 50 K, better than guessing their median and 75% in order). So did an earlier version, whose cases guided its changes. It ran at its own doses, on flat faces, and is fitted to no case, but wasn't built blind to any. Growth counted, self-limited or not, at any temperature that the paper tried, unless one foreign solid stayed favoured. The figures are rev-vdW-DF2's. Its new cases are too few for a pass. Of 6 processes that grew the metal, it grew it in 3, but all of those are just old cases with one more dose. In 6 that grew an oxide or a nitride, it grew no metal, but nothing else either. For 7 precursors, its temperatures of decomposition were a mean 219 K from the published ones (42% of the absolute temperature; +162 K with its sign), or 120 K (23%; +40 K) if their carbon can become graphite, against 85 K for guessing their median. Many of the published ones are only upper bounds, and one is disputed. On the old cases, which are no test of the changes, it grew the metal in 19 of the 24 that did (RPBE in 4, and rev-vdW-DF2 in 2 if every adsorbate crowds every other), and wrongly in 3 of the 11 that didn't. It was off by 78 K (16%; +58 K) in 18 lowest reported temperatures of growth, against 47 K for guessing, and by 267 K (50%; +255 K) in 8 of decomposition, or 126 K (24%; +37 K) with graphite, against 86 K. Temperatures outside 50 to 650 °C count as those ends, and without graphite 9 of the 15 precursors didn't decompose below 650 °C. Most of the processes that grew the metal burn the ligands of Ru, Rh or Ir, and none confirms the model's growth from a chloride, or of a silicide or an aluminide. The model also missed our pass mark on published processes for Co, Cu, Ni, Pt, W and four nitrides, with no silicide or aluminide among them. They were listed beforehand, but the model was then changed after runs on closely related cycles, and a few weren't calculated. In rev-vdW-DF2 it grew the metal in 13 of 15 that did (7 if every adsorbate crowds every other, and 4 in RPBE), though two of those were only a Cu precursor's own decomposition. The count stayed at 13 until more of nitrogen's steps were added, which made it 14, but that came after these results had been seen, so the gain is no test. It grew the metal in just 2 of 12 more that had been set aside as poorer tests. It grew a conducting nitride in 2 of 10 that did, and only from 450 °C. Of 28 that gave an oxide, another nitride or nothing, it wrongly grew the conductor in 11 (4 with that crowding), and nothing in 14. With O₂ or O₃ as the only co-reactant, all 12 processes of Co, Cu, Ni and W really gave oxides, but it gave the metal in 7. It was off by a mean 122 K (23% of the absolute temperature; +89 K with its sign) in 11 lowest reported temperatures of growth, most of all on the nitrides, against 79 K for guessing their median. In 11 temperatures of decomposition, many only bounds and none on Cu or Ni, it was off by 264 K (51%; +264 K), or 135 K (26%; +84 K) with graphite, against 66 K. Those figures count as 650 °C the 2 that didn't grow below that, and the 7 that didn't decompose (1 with graphite)."], "members": [{"member": "Co(CH2CHCH2)(CO)3", "note": "No temperature can be given in RPBE. With shared crowding, 448 K. Any metal from the precursor by itself grows at this compound face's rates, though it would soon cover the face, so such growth may be false. The precursor's carbon has no sink in the model's main runs, so any that stays shuts the face, and limits the growth by assumption. A lack of deposition by the precursor alone, or a window's upper end, is therefore no sign that it's stable. In the other limit, if its carbon can also become graphite with no barrier, which may be too easy, the precursor alone first goes on depositing at 150 °C in rev-vdW-DF2. Only bare C atoms and chains become graphite, so any other fragments can jam the face, and delay that by over 100 K.", "rev-vdW-DF2": 423.0, "r²SCAN+rVV10": 473.0, "optB88-vdW": 398.0}, {"member": "Co(CO)3(NO)", "note": "No temperature can be given in rev-vdW-DF2, r²SCAN+rVV10 and optB88-vdW. Any metal from the precursor by itself grows at this compound face's rates, though it would soon cover the face, so such growth may be false. The precursor's carbon has no sink in the model's main runs, so any that stays shuts the face, and limits the growth by assumption. A lack of deposition by the precursor alone, or a window's upper end, is therefore no sign that it's stable. In the other limit, if its carbon can also become graphite with no barrier, which may be too easy, the precursor alone still stops up to 650 °C in rev-vdW-DF2. Other residues, or fragments that don't reach bare C, can still shut the face, so that is no sign of stability either. Near or below the simulated amounts of N* and O*, DFT's layers rebuild the face or react, so their saturation is unsure, and a real face may go on reacting.", "RPBE": 848.0}, {"member": "Co(EtCp)2", "note": "No temperature can be given in RPBE. The precursor's carbon has no sink in the model's main runs, so any that stays shuts the face, and limits the growth by assumption. A lack of deposition by the precursor alone, or a window's upper end, is therefore no sign that it's stable. In the other limit, if its carbon can also become graphite with no barrier, which may be too easy, the precursor alone first goes on depositing at 550 °C in rev-vdW-DF2. Only bare C atoms and chains become graphite, so any other fragments can jam the face, and delay that by over 100 K.", "rev-vdW-DF2": 823.0, "r²SCAN+rVV10": 823.0, "optB88-vdW": 798.0}, {"member": "Co(Me-amd)2", "note": "No temperature can be given in RPBE. With shared crowding, 473 K. The precursor's carbon has no sink in the model's main runs, so any that stays shuts the face, and limits the growth by assumption. A lack of deposition by the precursor alone, or a window's upper end, is therefore no sign that it's stable. In the other limit, if its carbon can also become graphite with no barrier, which may be too easy, the precursor alone first goes on depositing at 150 °C in rev-vdW-DF2. Only bare C atoms and chains become graphite, so any other fragments can jam the face, and delay that by over 100 K. Each functional takes free Co(Me-amd)2 at its own lowest spin, with 1 unpaired electron in rev-vdW-DF2, but 3 in r²SCAN+rVV10. On the face they all began from rev-vdW-DF2's spin, so one that favours another may bind it too weakly, by up to several tenths of an eV.", "rev-vdW-DF2": 423.0, "r²SCAN+rVV10": 498.0, "optB88-vdW": 423.0}, {"member": "Co(acac)2", "note": "No temperature can be given in r²SCAN+rVV10 and RPBE. The precursor's carbon has no sink in the model's main runs, so any that stays shuts the face, and limits the growth by assumption. A lack of deposition by the precursor alone, or a window's upper end, is therefore no sign that it's stable. In the other limit, if its carbon can also become graphite with no barrier, which may be too easy, the precursor alone first goes on depositing at 600 °C in rev-vdW-DF2. Only bare C atoms and chains become graphite, so any other fragments can jam the face, and delay that by over 100 K. Each functional takes free Co(acac)2 at its own lowest spin, with 1 unpaired electron in rev-vdW-DF2, but 3 in r²SCAN+rVV10. On the face they all began from rev-vdW-DF2's spin, so one that favours another may bind it too weakly, by up to several tenths of an eV.", "rev-vdW-DF2": 873.0, "optB88-vdW": 923.0}, {"member": "Co(acac)3", "note": "No temperature can be given in RPBE. With shared crowding, 848 K. The precursor's carbon has no sink in the model's main runs, so any that stays shuts the face, and limits the growth by assumption. A lack of deposition by the precursor alone, or a window's upper end, is therefore no sign that it's stable. In the other limit, if its carbon can also become graphite with no barrier, which may be too easy, the precursor alone first goes on depositing at 550 °C in rev-vdW-DF2. Only bare C atoms and chains become graphite, so any other fragments can jam the face, and delay that by over 100 K.", "rev-vdW-DF2": 823.0, "r²SCAN+rVV10": 898.0, "optB88-vdW": 873.0}, {"member": "Co(iPr-amd)2", "note": "No temperature can be given in r²SCAN+rVV10 and RPBE. As the precursor lands, a ligand already lets go of much of its hold on the metal, so its binding includes that, and its first barriers aren't those of the whole molecule. Whether a search finds such a form is partly chance, and can make similar precursors' binding differ by over 2 eV. The precursor's carbon has no sink in the model's main runs, so any that stays shuts the face, and limits the growth by assumption. A lack of deposition by the precursor alone, or a window's upper end, is therefore no sign that it's stable. In the other limit, if its carbon can also become graphite with no barrier, which may be too easy, the precursor alone first goes on depositing at 475 °C in rev-vdW-DF2. Only bare C atoms and chains become graphite, so any other fragments can jam the face, and delay that by over 100 K. Each functional takes free Co(iPr-amd)2 at its own lowest spin, with 1 unpaired electron in rev-vdW-DF2, but 3 in r²SCAN+rVV10 and 3 in RPBE. On the face they all began from rev-vdW-DF2's spin, so one that favours another may bind it too weakly, by up to several tenths of an eV.", "rev-vdW-DF2": 748.0, "optB88-vdW": 723.0}, {"member": "Co(iPr-dad)2", "note": "No temperature can be given in RPBE. The precursor's carbon has no sink in the model's main runs, so any that stays shuts the face, and limits the growth by assumption. A lack of deposition by the precursor alone, or a window's upper end, is therefore no sign that it's stable. In the other limit, if its carbon can also become graphite with no barrier, which may be too easy, the precursor alone first goes on depositing at 475 °C in rev-vdW-DF2. Only bare C atoms and chains become graphite, so any other fragments can jam the face, and delay that by over 100 K.", "rev-vdW-DF2": 748.0, "r²SCAN+rVV10": 923.0, "optB88-vdW": 698.0}, {"member": "Co(tmeda)Cl2", "note": "No temperature can be given in RPBE. With shared crowding, 873 K. The precursor's carbon has no sink in the model's main runs, so any that stays shuts the face, and limits the growth by assumption. A lack of deposition by the precursor alone, or a window's upper end, is therefore no sign that it's stable. In the other limit, if its carbon can also become graphite with no barrier, which may be too easy, the precursor alone first goes on depositing at 500 °C in rev-vdW-DF2. Only bare C atoms and chains become graphite, so any other fragments can jam the face, and delay that by over 100 K.", "rev-vdW-DF2": 773.0, "r²SCAN+rVV10": 898.0, "optB88-vdW": 798.0}, {"member": "Co2(CO)8", "note": "Perhaps lower in optB88-vdW and RPBE. Any metal from the precursor by itself grows at this compound face's rates, though it would soon cover the face, so such growth may be false. The precursor's carbon has no sink in the model's main runs, so any that stays shuts the face, and limits the growth by assumption. A lack of deposition by the precursor alone, or a window's upper end, is therefore no sign that it's stable. In the other limit, if its carbon can also become graphite with no barrier, which may be too easy, the precursor alone first goes on depositing at 75 °C in rev-vdW-DF2. Only bare C atoms and chains become graphite, so any other fragments can jam the face, and delay that by over 100 K.", "rev-vdW-DF2": 348.0, "r²SCAN+rVV10": 373.0, "optB88-vdW": 323.0, "RPBE": 323.0}, {"member": "CoCp(CO)2", "note": "With shared crowding, 673 K. The precursor's carbon has no sink in the model's main runs, so any that stays shuts the face, and limits the growth by assumption. A lack of deposition by the precursor alone, or a window's upper end, is therefore no sign that it's stable. In the other limit, if its carbon can also become graphite with no barrier, which may be too easy, the precursor alone first goes on depositing at 350 °C in rev-vdW-DF2. Only bare C atoms and chains become graphite, so any other fragments can jam the face, and delay that by over 100 K.", "rev-vdW-DF2": 623.0, "r²SCAN+rVV10": 598.0, "optB88-vdW": 673.0, "RPBE": 648.0}, {"member": "CoCp2", "note": "No temperature can be given in RPBE. With shared crowding, 648 K. The precursor's carbon has no sink in the model's main runs, so any that stays shuts the face, and limits the growth by assumption. A lack of deposition by the precursor alone, or a window's upper end, is therefore no sign that it's stable. In the other limit, if its carbon can also become graphite with no barrier, which may be too easy, the precursor alone first goes on depositing at 325 °C in rev-vdW-DF2. Only bare C atoms and chains become graphite, so any other fragments can jam the face, and delay that by over 100 K.", "rev-vdW-DF2": 598.0, "r²SCAN+rVV10": 573.0, "optB88-vdW": 623.0}], "agreement": {"margin": 25.0, "all methods but RPBE": {"on_each_member's_sign": {"agree": 11, "disagree": 0}, "on_each_pair's_order": {"agree": 44, "disagree": 2, "too_close_to_tell": 9}}, "all methods": {"on_each_member's_sign": {"agree": 11, "disagree": 0}, "on_each_pair's_order": {"agree": 44, "disagree": 2, "too_close_to_tell": 9}}, "optB88-vdW against rev-vdW-DF2": {"on_each_member's_sign": {"agree": 11, "disagree": 0}, "on_each_pair's_order": {"agree": 47, "disagree": 0, "too_close_to_tell": 8}, "mean_difference": 4.55, "mean_absolute_difference_as_percent_of_the_mean_size": 4.9, "mean_absolute_difference_in_changes_between_members_as_percent_of_their_mean_size": 19.9}, "r²SCAN+rVV10 against rev-vdW-DF2": {"on_each_member's_sign": {"agree": 9, "disagree": 0}, "on_each_pair's_order": {"agree": 28, "disagree": 2, "too_close_to_tell": 6}, "mean_difference": 52.8, "mean_absolute_difference_as_percent_of_the_mean_size": 10.3, "mean_absolute_difference_in_changes_between_members_as_percent_of_their_mean_size": 36.7}, "RPBE against rev-vdW-DF2": {"on_each_member's_sign": {"agree": 2, "disagree": 0}, "on_each_pair's_order": {"agree": 1, "disagree": 0}, "mean_difference": 0.0, "mean_absolute_difference_as_percent_of_the_mean_size": 5.1, "mean_absolute_difference_in_changes_between_members_as_percent_of_their_mean_size": 18.2}}}, {"quantity": "the width of the film's window of self-limited growth up to 400 °C, in K (25 for each temperature in it)", "methods_and_checks": ["Our own mean-field simulations of thermal ALD on one face of the film, every 25 °C from 50 to 650 °C, with rate constants from plane-wave DFT: rev-vdW-DF2's structures and vibrations, and each functional's single points. Doses are 10 Pa of the precursor for 2 s and 100 Pa of each co-reactant for 10 s. optB88-vdW is close kin to rev-vdW-DF2, and RPBE has no dispersion, which can give a molecule a false barrier to landing. The model has only the film's own surface and buries free carbon only where a quantity says so, so it can miss the decomposition that ends a real window. It assumes that by-products never return, so that an uphill cycle can run, that a dose of Si or B limits itself, and that just one layer of a compound film can react in a cycle, and mixes freely. It also assumes that H and a co-reactant's own species don't crowd the precursor's, though in DFT's layers they do. Many windows rest on that, so a note gives rev-vdW-DF2's value with shared crowding where it differs. Each cycle has its own list of steps, whose choice can change a carbon-bearing precursor's growth hundreds of times, and decide whether there is any. A full layer can jam, since a step's products need their whole size in it, which can give a false lack of growth. Growth can be very sensitive to those sizes: making one residue 7% smaller cut one cycle's a hundredfold, and giving fragments that differ only in H their own sizes, in place of one, moved some onsets by over 200 K, in several functionals alike. Growth counts as the film's where it's near its composition, the precursor doesn't go on depositing with its residues, and no one foreign solid stays favoured, with over one atom a nm² of its foreign elements on the face, through all the doses (in unlimited growth, the precursor's) of the last cycle, or of most of the last ones where they swing. One usually is after some dose, so a real film may be impure. Growth doesn't count as self-limited where a longer dose of the precursor, or of a co-reactant with Al or Zn, was found to raise the deposit steeply, to several layers. All four functionals put every checked deposition from a halide, a carbonyl or RuO4 too far uphill, by about half of its enthalpy's mean size, so a lack of growth, or etching, may be false even where they agree. This model missed our pass mark against published processes (70% of each outcome right, and temperatures within 50 K, better than guessing their median and 75% in order). So did an earlier version, whose cases guided its changes. It ran at its own doses, on flat faces, and is fitted to no case, but wasn't built blind to any. Growth counted, self-limited or not, at any temperature that the paper tried, unless one foreign solid stayed favoured. The figures are rev-vdW-DF2's. Its new cases are too few for a pass. Of 6 processes that grew the metal, it grew it in 3, but all of those are just old cases with one more dose. In 6 that grew an oxide or a nitride, it grew no metal, but nothing else either. For 7 precursors, its temperatures of decomposition were a mean 219 K from the published ones (42% of the absolute temperature; +162 K with its sign), or 120 K (23%; +40 K) if their carbon can become graphite, against 85 K for guessing their median. Many of the published ones are only upper bounds, and one is disputed. On the old cases, which are no test of the changes, it grew the metal in 19 of the 24 that did (RPBE in 4, and rev-vdW-DF2 in 2 if every adsorbate crowds every other), and wrongly in 3 of the 11 that didn't. It was off by 78 K (16%; +58 K) in 18 lowest reported temperatures of growth, against 47 K for guessing, and by 267 K (50%; +255 K) in 8 of decomposition, or 126 K (24%; +37 K) with graphite, against 86 K. Temperatures outside 50 to 650 °C count as those ends, and without graphite 9 of the 15 precursors didn't decompose below 650 °C. Most of the processes that grew the metal burn the ligands of Ru, Rh or Ir, and none confirms the model's growth from a chloride, or of a silicide or an aluminide. The model also missed our pass mark on published processes for Co, Cu, Ni, Pt, W and four nitrides, with no silicide or aluminide among them. They were listed beforehand, but the model was then changed after runs on closely related cycles, and a few weren't calculated. In rev-vdW-DF2 it grew the metal in 13 of 15 that did (7 if every adsorbate crowds every other, and 4 in RPBE), though two of those were only a Cu precursor's own decomposition. The count stayed at 13 until more of nitrogen's steps were added, which made it 14, but that came after these results had been seen, so the gain is no test. It grew the metal in just 2 of 12 more that had been set aside as poorer tests. It grew a conducting nitride in 2 of 10 that did, and only from 450 °C. Of 28 that gave an oxide, another nitride or nothing, it wrongly grew the conductor in 11 (4 with that crowding), and nothing in 14. With O₂ or O₃ as the only co-reactant, all 12 processes of Co, Cu, Ni and W really gave oxides, but it gave the metal in 7. It was off by a mean 122 K (23% of the absolute temperature; +89 K with its sign) in 11 lowest reported temperatures of growth, most of all on the nitrides, against 79 K for guessing their median. In 11 temperatures of decomposition, many only bounds and none on Cu or Ni, it was off by 264 K (51%; +264 K), or 135 K (26%; +84 K) with graphite, against 66 K. Those figures count as 650 °C the 2 that didn't grow below that, and the 7 that didn't decompose (1 with graphite)."], "members": [{"member": "Co(CH2CHCH2)(CO)3", "note": "Any metal from the precursor by itself grows at this compound face's rates, though it would soon cover the face, so such growth may be false. The precursor's carbon has no sink in the model's main runs, so any that stays shuts the face, and limits the growth by assumption. A lack of deposition by the precursor alone, or a window's upper end, is therefore no sign that it's stable. In the other limit, if its carbon can also become graphite with no barrier, which may be too easy, the precursor alone first goes on depositing at 150 °C in rev-vdW-DF2. Only bare C atoms and chains become graphite, so any other fragments can jam the face, and delay that by over 100 K.", "rev-vdW-DF2": 0.0, "r²SCAN+rVV10": 0.0, "optB88-vdW": 0.0, "RPBE": 0.0}, {"member": "Co(CO)3(NO)", "note": "Any metal from the precursor by itself grows at this compound face's rates, though it would soon cover the face, so such growth may be false. The precursor's carbon has no sink in the model's main runs, so any that stays shuts the face, and limits the growth by assumption. A lack of deposition by the precursor alone, or a window's upper end, is therefore no sign that it's stable. In the other limit, if its carbon can also become graphite with no barrier, which may be too easy, the precursor alone still stops up to 650 °C in rev-vdW-DF2. Other residues, or fragments that don't reach bare C, can still shut the face, so that is no sign of stability either. Near or below the simulated amounts of N* and O*, DFT's layers rebuild the face or react, so their saturation is unsure, and a real face may go on reacting.", "rev-vdW-DF2": 0.0, "r²SCAN+rVV10": 0.0, "optB88-vdW": 0.0, "RPBE": 0.0}, {"member": "Co(EtCp)2", "note": "The precursor's carbon has no sink in the model's main runs, so any that stays shuts the face, and limits the growth by assumption. A lack of deposition by the precursor alone, or a window's upper end, is therefore no sign that it's stable. In the other limit, if its carbon can also become graphite with no barrier, which may be too easy, the precursor alone first goes on depositing at 550 °C in rev-vdW-DF2. Only bare C atoms and chains become graphite, so any other fragments can jam the face, and delay that by over 100 K.", "rev-vdW-DF2": 0.0, "r²SCAN+rVV10": 0.0, "optB88-vdW": 0.0, "RPBE": 0.0}, {"member": "Co(Me-amd)2", "note": "The precursor's carbon has no sink in the model's main runs, so any that stays shuts the face, and limits the growth by assumption. A lack of deposition by the precursor alone, or a window's upper end, is therefore no sign that it's stable. In the other limit, if its carbon can also become graphite with no barrier, which may be too easy, the precursor alone first goes on depositing at 150 °C in rev-vdW-DF2. Only bare C atoms and chains become graphite, so any other fragments can jam the face, and delay that by over 100 K. Each functional takes free Co(Me-amd)2 at its own lowest spin, with 1 unpaired electron in rev-vdW-DF2, but 3 in r²SCAN+rVV10. On the face they all began from rev-vdW-DF2's spin, so one that favours another may bind it too weakly, by up to several tenths of an eV.", "rev-vdW-DF2": 0.0, "r²SCAN+rVV10": 0.0, "optB88-vdW": 0.0, "RPBE": 0.0}, {"member": "Co(acac)2", "note": "The precursor's carbon has no sink in the model's main runs, so any that stays shuts the face, and limits the growth by assumption. A lack of deposition by the precursor alone, or a window's upper end, is therefore no sign that it's stable. In the other limit, if its carbon can also become graphite with no barrier, which may be too easy, the precursor alone first goes on depositing at 600 °C in rev-vdW-DF2. Only bare C atoms and chains become graphite, so any other fragments can jam the face, and delay that by over 100 K. Each functional takes free Co(acac)2 at its own lowest spin, with 1 unpaired electron in rev-vdW-DF2, but 3 in r²SCAN+rVV10. On the face they all began from rev-vdW-DF2's spin, so one that favours another may bind it too weakly, by up to several tenths of an eV.", "rev-vdW-DF2": 0.0, "r²SCAN+rVV10": 0.0, "optB88-vdW": 0.0, "RPBE": 0.0}, {"member": "Co(acac)3", "note": "The precursor's carbon has no sink in the model's main runs, so any that stays shuts the face, and limits the growth by assumption. A lack of deposition by the precursor alone, or a window's upper end, is therefore no sign that it's stable. In the other limit, if its carbon can also become graphite with no barrier, which may be too easy, the precursor alone first goes on depositing at 550 °C in rev-vdW-DF2. Only bare C atoms and chains become graphite, so any other fragments can jam the face, and delay that by over 100 K.", "rev-vdW-DF2": 0.0, "r²SCAN+rVV10": 0.0, "optB88-vdW": 0.0, "RPBE": 0.0}, {"member": "Co(iPr-amd)2", "note": "As the precursor lands, a ligand already lets go of much of its hold on the metal, so its binding includes that, and its first barriers aren't those of the whole molecule. Whether a search finds such a form is partly chance, and can make similar precursors' binding differ by over 2 eV. The precursor's carbon has no sink in the model's main runs, so any that stays shuts the face, and limits the growth by assumption. A lack of deposition by the precursor alone, or a window's upper end, is therefore no sign that it's stable. In the other limit, if its carbon can also become graphite with no barrier, which may be too easy, the precursor alone first goes on depositing at 475 °C in rev-vdW-DF2. Only bare C atoms and chains become graphite, so any other fragments can jam the face, and delay that by over 100 K. Each functional takes free Co(iPr-amd)2 at its own lowest spin, with 1 unpaired electron in rev-vdW-DF2, but 3 in r²SCAN+rVV10 and 3 in RPBE. On the face they all began from rev-vdW-DF2's spin, so one that favours another may bind it too weakly, by up to several tenths of an eV.", "rev-vdW-DF2": 0.0, "r²SCAN+rVV10": 0.0, "optB88-vdW": 0.0, "RPBE": 0.0}, {"member": "Co(iPr-dad)2", "note": "The precursor's carbon has no sink in the model's main runs, so any that stays shuts the face, and limits the growth by assumption. A lack of deposition by the precursor alone, or a window's upper end, is therefore no sign that it's stable. In the other limit, if its carbon can also become graphite with no barrier, which may be too easy, the precursor alone first goes on depositing at 475 °C in rev-vdW-DF2. Only bare C atoms and chains become graphite, so any other fragments can jam the face, and delay that by over 100 K.", "rev-vdW-DF2": 0.0, "r²SCAN+rVV10": 0.0, "optB88-vdW": 0.0, "RPBE": 0.0}, {"member": "Co(tmeda)Cl2", "note": "The precursor's carbon has no sink in the model's main runs, so any that stays shuts the face, and limits the growth by assumption. A lack of deposition by the precursor alone, or a window's upper end, is therefore no sign that it's stable. In the other limit, if its carbon can also become graphite with no barrier, which may be too easy, the precursor alone first goes on depositing at 500 °C in rev-vdW-DF2. Only bare C atoms and chains become graphite, so any other fragments can jam the face, and delay that by over 100 K.", "rev-vdW-DF2": 0.0, "r²SCAN+rVV10": 0.0, "optB88-vdW": 0.0, "RPBE": 0.0}, {"member": "Co2(CO)8", "note": "Any metal from the precursor by itself grows at this compound face's rates, though it would soon cover the face, so such growth may be false. The precursor's carbon has no sink in the model's main runs, so any that stays shuts the face, and limits the growth by assumption. A lack of deposition by the precursor alone, or a window's upper end, is therefore no sign that it's stable. In the other limit, if its carbon can also become graphite with no barrier, which may be too easy, the precursor alone first goes on depositing at 75 °C in rev-vdW-DF2. Only bare C atoms and chains become graphite, so any other fragments can jam the face, and delay that by over 100 K.", "rev-vdW-DF2": 0.0, "r²SCAN+rVV10": 0.0, "optB88-vdW": 0.0, "RPBE": 0.0}, {"member": "CoCl2", "note": "With shared crowding, 0 K. At 150 °C rev-vdW-DF2 favours solid C after Al(C2H5)3, by 0.88 eV an atom. The model keeps such atoms on top, for another dose to remove, so a real film may be less pure, or that solid. For this halide the functionals may err downhill. rev-vdW-DF2's enthalpy of 1/2 [CoCl2]2(g) → Co(s) + Cl2(g) at 25 °C is 0.99 eV, 40% under ωB97M-V's 1.66 (which uses the metal's measured sublimation), and optB88-vdW's is near it. So their growth, above all by the precursor alone, may be false or begin too cold. Any metal from the precursor by itself grows at this compound face's rates, though it would soon cover the face, so such growth may be false. AlCl3 leaves as fast as its vapour pressure in the model allows at 50 to 75 °C in r²SCAN+rVV10. That rate is an upper bound, and the pressure can be several powers of ten off, so any etching, onset or end of growth there is unsure. In rev-vdW-DF2 CoCl2's dose is over 10,000 times its vapour pressure at 50 to 225 °C, so it would probably just condense there. The model doesn't let it, so any growth there may be false. At 50 °C in r²SCAN+rVV10; 325 to 375 °C in RPBE the cycles don't settle, but swing, and their mean is given. Such swings need the model's uniform layer, and may not be real. In rev-vdW-DF2 at 125 to 400 °C a dose converts or removes nearly all of the main solid in the one layer within reach, so with a deeper reach it might go on.", "rev-vdW-DF2": 25.0, "r²SCAN+rVV10": 0.0, "optB88-vdW": 0.0, "RPBE": 0.0}, {"member": "CoCp(CO)2", "note": "The precursor's carbon has no sink in the model's main runs, so any that stays shuts the face, and limits the growth by assumption. A lack of deposition by the precursor alone, or a window's upper end, is therefore no sign that it's stable. In the other limit, if its carbon can also become graphite with no barrier, which may be too easy, the precursor alone first goes on depositing at 350 °C in rev-vdW-DF2. Only bare C atoms and chains become graphite, so any other fragments can jam the face, and delay that by over 100 K.", "rev-vdW-DF2": 0.0, "r²SCAN+rVV10": 0.0, "optB88-vdW": 0.0, "RPBE": 0.0}, {"member": "CoCp2", "note": "The precursor's carbon has no sink in the model's main runs, so any that stays shuts the face, and limits the growth by assumption. A lack of deposition by the precursor alone, or a window's upper end, is therefore no sign that it's stable. In the other limit, if its carbon can also become graphite with no barrier, which may be too easy, the precursor alone first goes on depositing at 325 °C in rev-vdW-DF2. Only bare C atoms and chains become graphite, so any other fragments can jam the face, and delay that by over 100 K.", "rev-vdW-DF2": 0.0, "r²SCAN+rVV10": 0.0, "optB88-vdW": 0.0, "RPBE": 0.0}, {"member": "CoH(PF3)4", "note": "Any metal from the precursor by itself grows at this compound face's rates, though it would soon cover the face, so such growth may be false. AlF leaves as fast as its vapour pressure in the model allows at 275 °C in rev-vdW-DF2; 250 °C in optB88-vdW. That rate is an upper bound, and the pressure can be several powers of ten off, so any etching, onset or end of growth there is unsure.", "rev-vdW-DF2": 0.0, "r²SCAN+rVV10": 0.0, "optB88-vdW": 0.0, "RPBE": 0.0}], "agreement": {"margin": 25.0, "all methods but RPBE": {"on_each_member's_sign": {"agree": 0, "disagree": 0, "too_close_to_tell": 14}, "on_each_pair's_order": {"agree": 0, "disagree": 0, "too_close_to_tell": 91}}, "all methods": {"on_each_member's_sign": {"agree": 0, "disagree": 0, "too_close_to_tell": 14}, "on_each_pair's_order": {"agree": 0, "disagree": 0, "too_close_to_tell": 91}}, "r²SCAN+rVV10 against rev-vdW-DF2": {"on_each_member's_sign": {"agree": 0, "disagree": 0, "too_close_to_tell": 14}, "on_each_pair's_order": {"agree": 0, "disagree": 0, "too_close_to_tell": 91}, "mean_difference": -1.79, "mean_absolute_difference_as_percent_of_the_mean_size": null, "mean_absolute_difference_in_changes_between_members_as_percent_of_their_mean_size": null}, "optB88-vdW against rev-vdW-DF2": {"on_each_member's_sign": {"agree": 0, "disagree": 0, "too_close_to_tell": 14}, "on_each_pair's_order": {"agree": 0, "disagree": 0, "too_close_to_tell": 91}, "mean_difference": -1.79, "mean_absolute_difference_as_percent_of_the_mean_size": null, "mean_absolute_difference_in_changes_between_members_as_percent_of_their_mean_size": null}, "RPBE against rev-vdW-DF2": {"on_each_member's_sign": {"agree": 0, "disagree": 0, "too_close_to_tell": 14}, "on_each_pair's_order": {"agree": 0, "disagree": 0, "too_close_to_tell": 91}, "mean_difference": -1.79, "mean_absolute_difference_as_percent_of_the_mean_size": null, "mean_absolute_difference_in_changes_between_members_as_percent_of_their_mean_size": null}}}]}